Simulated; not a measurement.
{"series": "Adsorption of SiCl4 on monoclinic HfO₂(001)", "what_changes": "how the surface is ended", "about": "These values are gathered from the members' own records, and the series may have further members that aren't given here. A pair of members is compared in the methods that have both. The methods disagree on it if two put it in opposite orders, each by more than any stated margin, and it's otherwise too close to tell if one is within that margin. Signs are counted likewise. A percentage is null where the mean size is within the margin. Agreement between methods doesn't show that they're right.", "quantities": [{"quantity": "adsorption energy, in eV", "methods_and_checks": ["Plane-wave PAW DFT, with one adsorbate in a periodic slab's cell. A learned potential proposed the poses, r²SCAN+rVV10 relaxed the best, and the other functionals took its lowest structure, which they relaxed again on metals and left as it was elsewhere, so another form may be lower in them. Each value is for the lowest structure found in which the adsorbate stays whole, counted from the clean slab and the free adsorbate, and is negative for binding. A member that reacted in every start, or in effect in its lowest structure, is missing. Reactions weren't searched for and no barrier was calculated, so a member with no remark on a lower product may be only metastable too. Members can also differ in their cell, as each one's coverage shows, and unlike surfaces in their slab's thickness and in how fully they're ended."], "members": [{"member": "bare monoclinic HfO₂(001)", "note": "0.9 per nm²; Cl bonded to the surface's Hf at 2.54 Å; counted from a metastable form of the clean slab; its class is unchecked against measurements; its own record has a doubt. ", "r²SCAN+rVV10": -1.94, "rev-vdW-DF2": -1.48, "RPBE-D3": -0.99, "HSE06-D3": -2.21, "ωB97M-V": -2.09}, {"member": "fluorinated monoclinic HfO₂(001), with 7.6 bridging F per nm²", "note": "0.9 per nm²; Cl bonded to the surface's Hf at 3.00 Å; counted from a metastable form of the clean slab; the search also met a lower product of a reaction, at -1.68 eV in r²SCAN+rVV10; its class is unchecked against measurements", "r²SCAN+rVV10": -0.57, "rev-vdW-DF2": -0.43, "RPBE-D3": -0.4, "HSE06-D3": -0.69, "ωB97M-V": -0.61}, {"member": "aminated monoclinic HfO₂(001), with 3.8 bridging NH₂ and 3.8 bridging OH per nm²", "note": "0.9 per nm²; Si bonded to the surface's O at 1.66 Å, hydrogen-bonded; counted from a metastable form of the clean slab; its class is unchecked against measurements", "r²SCAN+rVV10": -1.37, "rev-vdW-DF2": -1.05, "RPBE-D3": -0.86, "HSE06-D3": -1.6, "ωB97M-V": -1.5}, {"member": "hydroxylated monoclinic HfO₂(001), with 7.6 bridging OH per nm²", "note": "0.9 per nm²; Si bonded to the surface's O at 1.64 Å, hydrogen-bonded; its class is unchecked against measurements", "r²SCAN+rVV10": -1.7, "rev-vdW-DF2": -1.37, "RPBE-D3": -1.08, "HSE06-D3": -1.89, "ωB97M-V": -1.84}], "agreement": {"margin": 0.05, "all methods": {"on_each_member's_sign": {"agree": 4, "disagree": 0}, "on_each_pair's_order": {"agree": 5, "disagree": 1}}, "rev-vdW-DF2 against r²SCAN+rVV10": {"on_each_member's_sign": {"agree": 4, "disagree": 0}, "on_each_pair's_order": {"agree": 6, "disagree": 0}, "mean_difference": 0.312, "mean_absolute_difference_as_percent_of_the_mean_size": 22.4, "mean_absolute_difference_in_changes_between_members_as_percent_of_their_mean_size": 21.8}, "RPBE-D3 against r²SCAN+rVV10": {"on_each_member's_sign": {"agree": 4, "disagree": 0}, "on_each_pair's_order": {"agree": 5, "disagree": 1}, "mean_difference": 0.562, "mean_absolute_difference_as_percent_of_the_mean_size": 40.3, "mean_absolute_difference_in_changes_between_members_as_percent_of_their_mean_size": 55.2}, "HSE06-D3 against r²SCAN+rVV10": {"on_each_member's_sign": {"agree": 4, "disagree": 0}, "on_each_pair's_order": {"agree": 6, "disagree": 0}, "mean_difference": -0.202, "mean_absolute_difference_as_percent_of_the_mean_size": 14.5, "mean_absolute_difference_in_changes_between_members_as_percent_of_their_mean_size": 11.0}, "ωB97M-V against r²SCAN+rVV10": {"on_each_member's_sign": {"agree": 4, "disagree": 0}, "on_each_pair's_order": {"agree": 6, "disagree": 0}, "mean_difference": -0.115, "mean_absolute_difference_as_percent_of_the_mean_size": 8.2, "mean_absolute_difference_in_changes_between_members_as_percent_of_their_mean_size": 7.7}}}]}